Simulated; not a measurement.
{"formula": "Fr3PuCl6", "space_group": "Fm-3m", "property": "a calculation that gave no result", "of": {"calculation": "relaxation and ground state"}, "method": {"name": "r²SCAN+rVV10", "program": "dft"}, "structure": {"left_out_as_possibly_compressed": true, "relaxed_in": null, "starting_structure": "a guess, made by putting other elements into another crystal's structure, with its cell estimated from like compounds, by learned potentials and a fit to DFT's volumes"}, "notes_on_the_results": {"notes": ["The electrons settled in another state when the bands were calculated."]}, "run_times": {"relaxation_and_ground_state": ["r²SCAN+rVV10 single point, 6 runs (10 atoms, spin-polarised): from 51 s to 1.9 min (both of those: 4×4×4 k-mesh, light settings) on 4 vCPUs (Intel Xeon), summing to 9.0 min.", "r²SCAN+rVV10 single point, 4 runs (spin-polarised): from 13 s (10 atoms, 5×5×5 k-mesh) to 40 s (20 atoms, 32 k-points, light settings) on 16 vCPUs, summing to 1.9 min.", "r²SCAN+rVV10 relaxation, 7 runs (spin-polarised): from 24 s (10 atoms, 6×6×6 k-mesh, 2 steps) to 25 min (20 atoms, 49 k-points, 17 steps) on 16 vCPUs, summing to 53 min.", "r²SCAN+rVV10 single point with band energies, 4 runs (20 atoms, 121 k-points, bands at 39 k-points, spin-polarised): 2.2 to 9.4 min each on 16 vCPUs, summing to 26 min.", "r²SCAN+rVV10 single point with band energies (20 atoms, 121 k-points, bands at 39 k-points, spin-polarised): 4.6 min on 32 vCPUs (AMD EPYC).", "Together these used 25 vCPU-hours."]}}